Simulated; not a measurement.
{"title": "Diffusion of Ge through TaB₂, as an interstitial", "series": ["Ge in conducting borides, oxides and phosphides, between the sites", "Guests in TaB₂, between the sites"], "method": "Plane-wave PAW DFT in our DFT code, in a neutral periodic cell of the ideal crystal, of fixed size, at 0 K, with no zero-point energy or spin–orbit coupling. The learned potential PET-OMat-S 1.0 proposed starting structures, and gives none of the values. r²SCAN relaxed them with quicker settings: a 2×2×2 k-mesh, a smearing of 0.2 eV, coarser grids, larger cores for a host's late metals, and plane waves that fade out around 390 eV. r²SCAN's energies are single points at those structures, on a 6×6×5 mesh (interpolated from a coarser one) with that cutoff at 390 eV and a search for lower electronic and magnetic states, and are extrapolated from a smearing of 0.1 eV to none. PBEsol, RPBE and optB86b-vdW gave single points on the coarse mesh, with spin only where r²SCAN has moments and with those structures stretched to each one's own lattice, and take r²SCAN's correction for the mesh. Tantalum has 13 valence electrons.", "search": "The potential found 22 forms and tried 107 paths between them. r²SCAN then made 38 relaxations, screened the saddles that could matter by single points, and made 31 climbing-image elastic bands, from bent starts. No saddle's vibrations were calculated. The search lets the guest push out a host atom that stays near, but adds no other defect to the ideal crystal. This is diffusion through the perfect lattice, while in a real film grain boundaries are often much faster.", "definitions": "The migration barrier is the highest saddle of the lowest path found on which the guest can travel without end, over the defect's lowest form. The highest saddle over the guest's own element is the solution energy plus the barrier. The guest comes from diamond-cubic Ge. A relaxation volume is by how much the defect would swell the crystal at a fixed shape (which the bulk modulus also assumes), and directions are on the conventional cell's three axes.", "known_errors": "Interstitials' barriers in compounds haven't been checked against measurements. In tests, a final mesh 1.6 times as dense moved 9 barriers by 0.01 eV on average (0.4% of their size, and 0.03 eV at most), and 21 vacancies' formation energies by 0.03 eV on average (1.4% of their size, and 0.13 eV at most). Cells of twice the size moved 14 barriers by 0.09 eV on average (3.0% of their size, and 0.39 eV at most), and 12 vacancies' formation energies by 0.07 eV on average (2.3% of their size, and 0.29 eV at most). VASP in our DFT code's place moved 7 barriers by 0.01 eV on average (0.3% of their size, and 0.02 eV at most), and 4 vacancies' formation energies by 0.01 eV on average (0.3% of their size, and 0.02 eV at most). The search can miss a lower path or form. Of 53 routes that a test searched again, twice as hard and with other potentials, 4 ended with a saddle or a resting form over 0.1 eV lower, and 2 with one that much higher, by up to 23% of the barrier. ", "host": {"name": "TaB₂", "structure": "AlB₂ type", "space_group": "P6/mmm (191)", "r²SCAN lattice constants, Å": [3.09, 3.09, 3.304], "r²SCAN bulk modulus, GPa": 315, "supercell": "192 sites, at least 12.36 Å from their images", "formation energy, eV per atom": {"r²SCAN": -0.68, "PBEsol": -0.71, "RPBE": -0.63, "optB86b-vdW": -0.66}, "r²SCAN mean Bader charges, e": {"Ta": 1.53, "B": -0.76}}, "values": {"migration barrier, eV": {"r²SCAN": 3.03, "PBEsol": 3.11, "RPBE": 2.77, "optB86b-vdW": 2.88}, "solution energy, eV": {"r²SCAN": 9.86, "PBEsol": 9.83, "RPBE": 9.49, "optB86b-vdW": 9.6}, "highest saddle over the guest's own element, eV": {"r²SCAN": 12.89, "PBEsol": 12.94, "RPBE": 12.26, "optB86b-vdW": 12.47}, "directions": "That barrier is for travel within the (0 0 1) plane or any equivalent.", "migration barrier in all three dimensions (an upper bound), eV": {"r²SCAN": 3.99, "PBEsol": 3.71, "RPBE": 3.74, "optB86b-vdW": 3.67}, "with the guest never resting on a host atom's site": {"lowest such form over the lowest of all, eV": {"r²SCAN": 3.38, "PBEsol": 3.22, "RPBE": 3.24, "optB86b-vdW": 3.2}, "migration barrier from that form, eV": {"r²SCAN": 0.49, "PBEsol": 0.47, "RPBE": 0.4, "optB86b-vdW": 0.42}}, "agreement": "r²SCAN, PBEsol, RPBE and optB86b-vdW put the migration barrier from 2.77 to 3.11 eV, a spread of 11% of r²SCAN's value."}, "rates": {"about": "Each is log₁₀ of a rate in s⁻¹, as ν exp(−E/kT) with that functional's energy. ν is 19 THz, the frequency in a sine-shaped well of the limiting hop's r²SCAN height, length and mass. That leaves out the entropy and the number of equivalent hops, which can add two or more decades, and an error of 0.1 eV is 0.75 decades at 400 °C.", "one interstitial's passages over the highest saddle": {"100 °C": {"r²SCAN": -27.7, "PBEsol": -28.7, "RPBE": -24.1, "optB86b-vdW": -25.6}, "400 °C": {"r²SCAN": -9.4, "PBEsol": -10.0, "RPBE": -7.4, "optB86b-vdW": -8.2}, "800 °C": {"r²SCAN": -1.0, "PBEsol": -1.3, "RPBE": 0.3, "optB86b-vdW": -0.2}}}, "the lowest form, in r²SCAN": {"form": "The guest is on a site of B, 0.07 Å from its centre. Empty or shared site: B (1.7 Å from the guest). An atom of B (2.0 Å from the guest) lies off the sites, 1.57 Å from an atom of B. An atom of B (2.0 Å from the guest) lies off the sites, 1.57 Å from an atom of B.", "guest's nearest atoms' distances, Å": {"B": [1.97, 1.97, 2.01, 2.01]}, "guest's moment, μB": 0.0, "relaxation volume, Å³": 23.5, "atoms around the guest (x y z from it, Å)": "B -1.68 1.03 0.00; B 1.68 1.03 0.00; B 0.00 -1.85 -0.78; B 0.00 -1.85 0.78; Ta 0.00 1.94 -1.78; Ta 0.00 1.94 1.78; Ta -1.63 -0.82 -1.92; Ta 1.63 -0.82 1.92; Ta -1.63 -0.82 1.92; Ta 1.63 -0.82 -1.92; B -1.42 -2.56 0.00; B 1.42 -2.56 0.00; B -3.10 0.05 0.00; B 3.10 0.05 0.00; B 1.56 2.75 0.00; B -1.56 2.75 0.00; B 0.00 0.08 3.36; B 0.00 0.08 -3.36; B -3.01 -1.70 0.00; B 3.01 -1.70 0.00"}, "the highest saddle, in r²SCAN": {"on a hop in which": "an atom of B moves 1.89 Å", "guest's nearest atoms' distances, Å": {"B": [2.11, 2.13, 2.15, 2.32], "Ta": [2.55, 2.55, 2.55, 2.57]}, "guest's moment, μB": 0.0, "relaxation volume, Å³": 29.6, "atoms around the guest (x y z from it, Å)": "B 0.34 -1.92 0.80; B 0.40 -1.96 -0.74; B 1.98 0.84 0.03; B -2.21 -0.18 -0.67; Ta 0.44 1.81 -1.73; Ta 0.39 1.80 1.77; Ta -1.25 -0.96 2.01; Ta -1.07 -1.06 -2.08; B -1.14 2.62 0.03; B -1.03 -2.69 0.04; Ta 2.03 -0.94 -1.84; Ta 1.99 -0.93 1.90; B -2.89 -0.07 0.67; B -2.61 -1.74 0.03; B 1.80 -2.67 0.03; B 1.94 2.61 0.03; B 0.39 -0.04 3.40; B 0.46 -0.04 -3.39; B 3.45 -0.08 0.04"}, "path": {"about": "Energies here are r²SCAN's with the quicker settings, over form A, which is the lowest with the final ones. These hops can be repeated without end, and each round advances the guest by 1.55 Å along [0 1 0] on average.", "forms": {"A": {"energy, eV": 0.0, "form": "The guest is on a site of B, 0.07 Å from its centre. Empty or shared site: B (1.7 Å from the guest). An atom of B (2.0 Å from the guest) lies off the sites, 1.57 Å from an atom of B. An atom of B (2.0 Å from the guest) lies off the sites, 1.57 Å from an atom of B."}, "B": {"energy, eV": 0.71, "form": "The guest is on a site of B, 0.15 Å from its centre. An atom of B (2.0 Å from the guest) lies off the sites, 1.66 Å from an atom of B."}, "C": {"energy, eV": 0.89, "form": "The guest is on a site of B, 0.15 Å from its centre. An atom of B (2.1 Å from the guest) lies off the sites, 1.58 Å from an atom of B."}, "D": {"energy, eV": 2.6, "form": "The guest is on a site of B, 0.44 Å from its centre. Empty or shared sites: B (1.4 Å from the guest), B (1.9 Å from the guest), B (2.7 Å from the guest). An atom of B (2.1 Å from the guest) lies off the sites, 1.55 Å from an atom of B. An atom of B (2.1 Å from the guest) lies off the sites, 1.55 Å from an atom of B. An atom of B (2.8 Å from the guest) lies off the sites, 1.53 Å from an atom of B. An atom of B (2.8 Å from the guest) lies off the sites, 1.53 Å from an atom of B."}}, "hops": [{"from": "A", "to": "B", "in which": "an atom of B moves 0.67 Å and an atom of B moves 0.62 Å", "top, eV": 0.79}, {"from": "B", "to": "C", "in which": "an atom of B moves 1.49 Å", "top, eV": 1.22}, {"from": "C", "to": "B", "in which": "an atom of B moves 1.49 Å", "top, eV": 1.22}, {"from": "B", "to": "A", "in which": "an atom of B moves 0.67 Å and an atom of B moves 0.62 Å", "top, eV": 0.79}, {"from": "A", "to": "D", "in which": "an atom of B moves 1.89 Å", "top, eV": 2.94}, {"from": "D", "to": "A", "in which": "an atom of B moves 1.95 Å and the guest moves 1.4 Å", "top, eV": 2.94}]}, "notes_on_the_results": {"doubts": ["In r²SCAN this ideal crystal would gain by forming vacancies at any chemical potentials, so a real one probably differs from it, and nothing is given for an equilibrium."]}, "run_times": ["r²SCAN relaxation of the perfect supercell, in our DFT code (192 atoms): 106 s on 16 vCPUs (AMD EPYC).", "r²SCAN single points at the full cutoff, on the fine mesh with a search for lower electronic states, and on the coarse mesh, in our DFT code (192 atoms): 793 s on 16 vCPUs (AMD EPYC).", "single points in PBEsol, RPBE, optB86b-vdW, in our DFT code (192 atoms): 202 s on 8 vCPUs (AMD EPYC).", "relaxations of a reference crystal or molecule in each functional, in our DFT code, 8 runs (1 to 36 atoms): 5 to 49 s each on 8 vCPUs (AMD EPYC).", "a search for forms and paths with the learned potential PET-OMat-S 1.0, which only proposes structures (193 atoms): 3,505 s on 8 vCPUs (Intel Xeon).", "a stretch of the search for the lowest path, which is many r²SCAN relaxations and elastic bands, in our DFT code (193 atoms): 1,199 s on one H100.", "r²SCAN single points at the full cutoff, on the fine mesh with a search for lower electronic states, and on the coarse mesh, in our DFT code, 6 runs (193 atoms): 31 to 37 s each on one H100.", "single points in PBEsol, RPBE, optB86b-vdW, in our DFT code (193 atoms): 34 s on one H100."]}